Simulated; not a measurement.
{"formula": "Ge3(BF4)F5", "space_group": "P2_1/c", "property": "Bader charges", "method": {"name": "r²SCAN+rVV10, with Bader's analysis of the density", "program": "our DFT code", "known_error": "In our tests on over 100 crystals, our DFT code's and VASP's mean charges of an element differed by 0.01 e in the median, and by about 0.3 e at most, in perchlorates, where our DFT code's match a calculation with all the electrons."}, "notes": ["Sites are numbered by element in the order of the structure's list, and are given only where an element's atoms differ by 0.05 e or more.", "A Bader charge is not an oxidation state: in a salt it's usually smaller, and in an alloy it also counts how the atoms share the space.", "Our own script averages the atoms' charges, and gives any maximum of the density on a bond between two like atoms of a non-metal or metalloid to those atoms.", "The remaining notes are on the crystal's structure and ground state.", "The gap of a halide in r²SCAN+rVV10 is typically 25 to 35% too narrow, by our tests."], "structure": {"cell": {"a": 9.659, "b": 7.467, "c": 10.111, "beta": 97.38}, "sites": [["Ge", "4e", 0.0756, 0.181, 0.1951], ["Ge", "4e", 0.1932, 0.6627, 0.0518], ["Ge", "4e", 0.3224, 0.0915, 0.9437], ["B", "4e", 0.4195, 0.5657, 0.8079], ["F", "4e", 0.0239, 0.6297, 0.9041], ["F", "4e", 0.0666, 0.753, 0.1611], ["F", "4e", 0.1836, 0.1265, 0.7824], ["F", "4e", 0.1815, 0.6029, 0.4644], ["F", "4e", 0.2119, 0.2689, 0.5396], ["F", "4e", 0.3427, 0.0794, 0.3509], ["F", "4e", 0.3568, 0.6113, 0.6767], ["F", "4e", 0.4092, 0.7118, 0.892], ["F", "4e", 0.4433, 0.0183, 0.6962]], "relaxed_in": "r²SCAN+rVV10", "starting_structure": "a guess, made by putting other elements into another crystal's structure, and relaxing or resizing it with learned potentials"}, "values": {"mean_charges_e": {"Ge": 1.58, "B": 2.52, "F": -0.81}, "charges_of_unlike_sites_e": {"F1": -0.76, "F2": -0.77, "F3": -0.75, "F4": -0.76, "F5": -0.76, "F6": -0.86, "F7": -0.86, "F8": -0.87, "F9": -0.86}, "mean_basin_volumes_Å3": {"Ge": 16.9, "B": 1.0, "F": 14.3}}, "ground_state": {"method": "r²SCAN+rVV10", "program": "our DFT code", "energy_above_hull_meV_per_atom": 7, "magnetic_order": "none"}, "run_times": {"this_property": ["Our DFT code, r²SCAN+rVV10 single point with Bader charges (52 atoms, 54 k-points): 41 s on 16 vCPUs (AMD EPYC)."]}}